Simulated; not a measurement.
{"material": "P4₂/nmc HfO₂(001) on R-3m RbLaSe₂(11-20)", "family": "junctions of semiconductors and insulators", "design": {"substrate": "RbLaSe2", "film": "HfO2 P4_2/nmc", "fit": 1}, "method": "One abrupt interface between two stoichiometric slabs in vacuum, at 0 K, with the film strained to the substrate. Indices are on the axes of each space group's standard setting. Each crystal was relaxed beforehand in r²SCAN+rVV10 in VASP. The learned potential PET-MAD ranked its faces and endings, and with D3 chose the arrangement, and but for magnetic metals and some other magnets set the film's thinning and inner displacements and each slab's far face, which DFT holds as they are. r²SCAN+rVV10 in our DFT code (PAW, 480 eV, dipole correction) relaxed up to 6 Å on each side of the interface, and the same atoms of each slab alone, for up to three pairs of endings. The values are those of the pair with the highest work of separation less the cost of its two cuts, which is the potential's less what the bare slabs gain in DFT. Band edges are those of the unstrained bulk crystals in HSE06, plus any spin–orbit shift from r²SCAN in VASP, lined up by the atoms' potentials in each slab's middle, and followed to the interface along any field there.", "check_against_measurements": {"summary": "The valence offsets were compared with published measurements on 103 pairs, whatever face was measured, and the conduction offsets on 40, many of them derived from measured gaps. They were 0.91 and 0.93 eV off (root mean square). Half of the valence offsets were within 0.38 eV, but 19 missed by over 1 eV, and the worst by 3.9 eV. Sorted afterwards, those with a face that is said to be made neutral by a partly filled plane, or with a warning of a field, did no better than predicting no change, and those with a gap of over 6 eV were about 1.2 eV off. The work and the dipole are unchecked. About a fifth of the library was added after this comparison: most of its magnets, ordered alloys and semimetals, every crystal of over 24 atoms, and those with Pr, Nd or a noble gas.", "properties": {"valence offset": {"bar": "missed, with a mean error in a change of 0.92 eV, against a bar of 0.35 and 1.76 for predicting no change", "least_change_taken_as_resolved": "0.95 eV"}, "conduction offset": {"bar": "missed, with a mean error in a change of 0.70 eV, against a bar of 0.35 and 1.42 for predicting no change", "least_change_taken_as_resolved": "0.95 eV"}}}, "known_limit": "Our DFT code often warns that a k-mesh, which is shifted off Γ, lacks the crystal's symmetry. For 107 bulk crystals with that warning, the HSE06 gaps were within 0.1 eV of VASP's. Its effect on the slabs is untested.", "warnings": ["Nothing tests how far the two crystals would react in time, or whether this interface could be grown. Other faces, endings or oxygen contents can give very different values."], "caution": "Some of these results are doubtful; see the notes after them.", "substrate": {"formula": "RbLaSe2", "space_group": "R-3m", "lattice_lengths_A": [4.443, 4.443, 23.658], "face": "(11-20)", "cells_in_the_ending": 1, "outer_planes_before_relaxing": "RbLaSe₂, RbLaSe₂ at 2.2 Å", "on_the_relaxed_bare_face": "each element's outermost atom lies at a depth of 0.0 Å for Rb, 0.2 Å for Se and 0.4 Å for La", "hse06_gap_eV": 2.87, "r2scan_rvv10_gap_without_spin_orbit_coupling_eV": 2.58, "spin_orbit_coupling_included": true, "bare_ionisation_energy_eV": 4.98, "bare_electron_affinity_eV": 2.11}, "film": {"formula": "HfO2", "space_group": "P4_2/nmc", "lattice_lengths_A": [3.564, 3.564, 5.152], "face": "(001)", "cells_in_the_ending": 1, "outer_planes_before_relaxing": "O, Hf at 1.0 Å, O at 2.1 Å, O at 2.6 Å", "on_the_relaxed_bare_face": "each element's outermost atom lies at a depth of 0.0 Å for O and 0.8 Å for Hf", "note": "The lattice lengths are the unstrained crystal's, and the bare levels the strained film's.", "hse06_gap_eV": 6.3, "r2scan_rvv10_gap_without_spin_orbit_coupling_eV": 5.16, "spin_orbit_coupling_included": true, "bare_ionisation_energy_eV": 8.77, "bare_electron_affinity_eV": 2.46}, "fit": "9 cells of HfO₂(001) on 2 of RbLaSe₂(11-20), with [120] along [1-10-1], in 121.4 Å² and 261 atoms; the film is strained by +4.3% and +1.8% in the plane and −1.1% along its normal", "values": {"valence_offset_eV": -3.22, "conduction_offset_eV": 0.21, "work_of_separation_J_per_m2": 0.94, "shortest_distance_across_A": 2.34, "interface_dipole_eV": 0.56, "alignment": "straddling (type I), with the lower conduction edge in RbLaSe₂ and the higher valence edge in RbLaSe₂"}, "standard_errors": {}, "definitions": {"valence_offset_eV": "The film's valence edge less the substrate's.", "conduction_offset_eV": "The film's conduction edge less the substrate's.", "work_of_separation_J_per_m2": "The energy to part the interface into two relaxed slabs, with the film still strained.", "shortest_distance_across_A": "The shortest distance between an atom of the substrate and one of the film.", "interface_dipole_eV": "How far joining raises the film's levels against the substrate's, from where a common vacuum level puts them."}, "search": ["the learned potential PET-MAD, with D3's dispersion, relaxed 32 placings, and has a work of separation of 1.02 J/m² for this one", "RbLaSe₂ ends, before relaxing and in one cell of its face, in RbLaSe₂, RbLaSe₂ at 2.2 Å", "HfO₂ ends, before relaxing and in one cell of its face, in O, Hf at 1.0 Å, O at 2.1 Å, O at 2.6 Å"], "other_endings": [], "bonding": "shortest distance across 2.34 Å (O–La, the film's atom first); contacts within 1.17 times their covalent radii and 0.7 Å of both atoms' shortest: O–La 3.3 per nm² at 2.34–2.74 Å, O–Rb 3.3 per nm² at 2.66–3.24 Å, Hf–Se 2.5 per nm² at 2.67–3.30 Å", "structure": {"cell_A": [[2.565, 7.886, 0.0], [-12.825, 7.886, 0.0], [0.0, 0.0, 51.2]], "symbols": "Rb La Se Se Rb La Se Se Rb La Se Se Rb La Se Se Rb La Se Se Rb La Se Se Rb La Se Se Rb La Se Se Rb La Se Se Rb La Se Se Rb La Se Se Rb La Se Se Rb La Se Se Rb La Se Se Rb La Se Se Rb La Se Se Rb La Se Se Rb La Se Se O Hf O O Hf O O Hf O O Hf O O Hf O O Hf O O Hf O O Hf O O Hf O O Hf O O Hf O O Hf O O Hf O O Hf O O Hf O O Hf O O Hf O O Hf O O Hf O O Hf O O Hf O O Hf O O Hf O O Hf O O Hf O O Hf O O Hf O O Hf O O Hf O O Hf O O Hf O O Hf O O Hf O O Hf O O Hf O O Hf O O Hf O O Hf O O Hf O O Hf O O Hf O O Hf O O Hf O O Hf O O Hf O O Hf O O Hf O O Hf O O Hf O O Hf O O Hf O O Hf O O Hf O O Hf O O Hf O O Hf O O Hf O O Hf O O Hf O O Hf O O Hf O O Hf O O Hf O", "substrate_atoms": 72, "positions_from_the_learned_potential_A": [[2.56, 7.89, 6.86], [-2.57, 3.94, 7.32], [-2.4, 10.28, 7.02], [-0.17, 5.49, 7.02], [-1.29, 7.88, 9.19], [1.28, 3.94, 9.08], [-1.27, 2.27, 9.23], [-3.87, 5.62, 9.23], [2.56, 7.89, 11.46], [-2.57, 3.94, 11.46], [-2.57, 10.21, 11.46], [-0.0, 5.56, 11.46], [-1.28, 7.89, 13.68], [1.28, 3.94, 13.68], [-1.28, 2.33, 13.68], [-3.85, 5.56, 13.68], [2.57, 7.89, 15.9], [-2.57, 3.94, 15.9], [-2.57, 10.21, 15.9], [-0.0, 5.56, 15.9], [-1.28, 7.89, 18.12], [1.28, 3.94, 18.12], [-1.28, 2.33, 18.12], [-3.85, 5.56, 18.12], [-12.78, 7.86, 20.32], [-2.56, 3.94, 20.35], [-2.59, 10.25, 20.24], [0.04, 5.5, 20.26], [-1.28, 7.84, 22.2], [1.26, 3.95, 22.63], [-1.2, 2.28, 22.42], [-3.92, 5.59, 22.44], [-4.84, 8.16, 24.6], [-2.59, 3.92, 24.58], [-2.24, 10.09, 24.23], [-0.32, 5.55, 24.28], [-5.13, 7.89, 6.86], [-7.7, 11.83, 7.32], [-10.09, 10.28, 7.02], [-7.87, 5.49, 7.02], [-8.98, 7.88, 9.19], [-6.41, 3.94, 9.08], [-6.4, 10.15, 9.23], [-9.0, 13.51, 9.23], [-5.13, 7.89, 11.46], [-7.7, 11.83, 11.46], [-10.26, 10.21, 11.46], [-7.7, 5.56, 11.46], [-8.98, 7.89, 13.68], [-3.85, 11.83, 13.68], [-6.41, 10.21, 13.68], [-8.98, 13.44, 13.68], [-5.13, 7.89, 15.9], [-7.7, 11.83, 15.9], [-10.26, 10.21, 15.9], [-7.7, 5.56, 15.9], [-8.98, 7.89, 18.12], [-3.85, 11.83, 18.12], [-6.41, 10.21, 18.12], [-8.98, 13.44, 18.12], [-5.18, 7.91, 20.33], [-7.69, 11.85, 20.39], [-10.23, 10.21, 20.35], [-7.71, 5.57, 20.36], [-9.0, 7.94, 22.9], [-3.79, 11.79, 22.62], [-6.45, 10.26, 22.55], [-8.96, 13.47, 22.56], [2.07, 7.66, 24.61], [-7.65, 11.92, 24.87], [-10.26, 10.63, 25.39], [-7.44, 5.06, 25.4], [-11.09, 10.58, 44.34], [-9.76, 11.92, 43.5], [-8.67, 10.41, 42.68], [-11.53, 10.08, 41.63], [-10.42, 8.55, 40.78], [-9.28, 10.06, 39.88], [0.78, 2.39, 39.02], [-10.99, 11.81, 38.08], [-9.7, 10.5, 37.08], [0.56, 2.62, 36.54], [-10.99, 9.18, 35.54], [-9.7, 10.5, 34.53], [0.56, 2.61, 33.99], [-10.99, 11.81, 32.99], [-9.5, 10.7, 31.94], [0.87, 2.87, 31.26], [-10.5, 9.84, 30.21], [-9.21, 11.06, 29.18], [-11.71, 10.97, 28.58], [-10.29, 12.29, 27.56], [-6.75, 10.39, 26.37], [-0.83, 5.32, 44.34], [0.5, 6.66, 43.5], [1.59, 5.16, 42.68], [-1.27, 4.82, 41.63], [-0.16, 3.3, 40.78], [0.98, 4.8, 39.88], [-1.79, 5.02, 39.02], [-0.73, 6.56, 38.08], [0.56, 5.24, 37.08], [-2.0, 5.25, 36.54], [-0.73, 3.93, 35.54], [0.56, 5.24, 34.53], [-2.01, 5.24, 33.99], [-0.73, 6.56, 32.99], [0.61, 5.27, 32.08], [-1.83, 5.37, 31.36], [-0.35, 4.34, 30.4], [0.82, 5.77, 29.65], [-1.44, 5.25, 28.66], [-0.16, 6.7, 27.98], [1.24, 5.71, 26.97], [1.74, 7.95, 44.34], [-12.32, 9.29, 43.5], [-11.23, 7.78, 42.68], [1.29, 7.45, 41.63], [-10.42, 13.81, 40.78], [-11.85, 7.43, 39.88], [0.78, 7.65, 39.02], [-0.73, 1.3, 38.08], [-12.27, 7.87, 37.08], [0.56, 7.87, 36.54], [1.84, 6.56, 35.54], [-12.27, 7.87, 34.53], [0.56, 7.87, 33.99], [-0.73, 1.3, 32.99], [-12.12, 7.99, 32.01], [0.79, 8.05, 31.39], [2.29, 7.04, 30.36], [-11.73, 8.35, 29.4], [1.08, 8.19, 28.74], [-0.25, 1.73, 27.9], [-12.06, 8.27, 26.85], [-3.39, 7.95, 44.34], [-2.06, 9.29, 43.5], [-0.97, 7.78, 42.68], [-3.84, 7.45, 41.63], [-2.72, 5.93, 40.78], [-1.59, 7.43, 39.88], [-4.35, 7.65, 39.02], [-3.29, 9.19, 38.08], [-2.01, 7.87, 37.08], [-4.57, 7.87, 36.54], [-3.29, 6.56, 35.54], [-2.0, 7.87, 34.53], [-4.57, 7.87, 33.99], [-3.29, 9.19, 32.99], [-1.95, 7.92, 32.02], [-4.38, 8.06, 31.32], [-3.1, 6.72, 30.46], [-1.56, 7.85, 29.55], [-3.95, 7.41, 28.6], [-2.63, 8.84, 27.92], [-1.4, 7.78, 26.86], [-3.39, 2.69, 44.34], [-2.06, 4.03, 43.5], [-0.97, 2.53, 42.68], [-1.27, 10.08, 41.63], [-0.16, 8.55, 40.78], [-1.59, 2.17, 39.88], [-1.79, 10.28, 39.02], [-3.29, 3.93, 38.08], [-2.01, 2.62, 37.08], [-2.0, 10.5, 36.54], [-0.73, 9.18, 35.54], [-2.0, 2.61, 34.53], [-2.01, 10.5, 33.99], [-3.29, 3.93, 32.99], [-1.91, 2.68, 32.01], [-4.36, 2.75, 31.34], [-0.38, 9.43, 30.42], [-1.51, 2.79, 29.47], [-1.39, 10.28, 28.66], [-2.77, 3.9, 28.04], [-1.58, 2.83, 26.76], [-5.96, 10.58, 44.34], [-4.63, 11.92, 43.5], [-3.54, 10.41, 42.68], [-6.4, 10.08, 41.63], [-5.29, 8.55, 40.78], [-4.15, 10.06, 39.88], [-6.92, 10.28, 39.02], [-5.86, 11.81, 38.08], [-4.57, 10.5, 37.08], [-7.13, 10.5, 36.54], [-5.86, 9.18, 35.54], [-4.57, 10.5, 34.53], [-7.14, 10.5, 33.99], [-5.86, 11.81, 32.99], [-4.43, 10.67, 31.96], [-6.89, 10.92, 31.31], [-5.68, 9.45, 30.49], [-4.06, 10.29, 29.43], [-6.49, 10.36, 28.8], [-5.09, 11.17, 27.51], [-3.97, 9.8, 26.8], [-5.96, 5.32, 44.34], [-4.63, 6.66, 43.5], [-3.54, 5.16, 42.68], [-6.4, 4.82, 41.63], [-5.29, 3.3, 40.78], [-4.15, 4.8, 39.88], [-6.92, 5.02, 39.02], [-5.86, 6.56, 38.08], [-4.57, 5.24, 37.08], [-7.13, 5.25, 36.54], [-5.86, 3.93, 35.54], [-4.57, 5.24, 34.53], [-7.14, 5.24, 33.99], [-5.86, 6.56, 32.99], [-4.44, 5.38, 31.97], [-6.9, 5.48, 31.27], [-5.7, 4.02, 30.4], [-4.14, 5.03, 29.42], [-6.59, 4.83, 28.56], [-5.21, 6.05, 27.72], [-3.86, 4.97, 26.68], [-8.52, 13.21, 44.34], [-9.76, 6.66, 43.5], [-6.1, 13.04, 42.68], [-8.97, 12.71, 41.63], [-7.85, 11.18, 40.78], [-6.72, 12.69, 39.88], [-9.48, 12.91, 39.02], [-8.42, 14.44, 38.08], [-7.14, 13.13, 37.08], [-9.7, 13.13, 36.54], [-8.42, 11.81, 35.54], [-7.14, 13.13, 34.53], [-9.7, 13.13, 33.99], [-8.42, 14.44, 32.99], [-6.89, 13.45, 31.95], [-9.46, 13.4, 31.41], [-8.11, 12.34, 30.34], [-6.91, 13.59, 29.28], [-9.5, 13.68, 28.94], [-10.85, 7.02, 27.81], [-8.58, 13.26, 26.63], [-8.52, 7.95, 44.34], [-7.19, 9.29, 43.5], [-6.1, 7.78, 42.68], [-8.97, 7.45, 41.63], [-7.85, 5.93, 40.78], [-6.72, 7.43, 39.88], [-9.48, 7.65, 39.02], [-8.42, 9.19, 38.08], [-7.14, 7.87, 37.08], [-9.7, 7.87, 36.54], [-8.42, 6.56, 35.54], [-7.14, 7.87, 34.53], [-9.7, 7.87, 33.99], [-8.42, 9.19, 32.99], [-6.95, 8.1, 32.0], [-9.37, 8.3, 31.12], [-8.19, 6.83, 30.41], [-6.76, 7.9, 29.43], [-9.18, 8.15, 28.06], [-7.37, 8.9, 27.64], [-6.2, 7.55, 26.85]], "relaxed_positions_A": [[2.56, 7.89, 6.86], [-2.57, 3.94, 7.32], [-2.4, 10.28, 7.02], [-0.17, 5.49, 7.02], [-1.29, 7.88, 9.19], [1.28, 3.94, 9.08], [-1.27, 2.27, 9.23], [-3.87, 5.62, 9.23], [2.56, 7.89, 11.46], [-2.57, 3.94, 11.46], [-2.57, 10.21, 11.46], [0.0, 5.56, 11.46], [-1.28, 7.89, 13.68], [1.28, 3.94, 13.68], [-1.28, 2.33, 13.68], [-3.85, 5.56, 13.68], [2.57, 7.89, 15.9], [-2.57, 3.94, 15.9], [-2.57, 10.21, 15.9], [0.0, 5.56, 15.9], [-1.28, 7.89, 18.12], [1.28, 3.94, 18.12], [-1.28, 2.33, 18.12], [-3.85, 5.56, 18.12], [-12.77, 7.87, 20.3], [-2.57, 3.94, 20.31], [-2.58, 10.23, 20.28], [0.04, 5.52, 20.3], [-1.28, 7.85, 22.27], [1.25, 3.99, 22.6], [-1.19, 2.27, 22.45], [-3.92, 5.6, 22.47], [-4.85, 8.14, 24.6], [-2.57, 3.91, 24.55], [-2.25, 10.09, 24.33], [-0.3, 5.57, 24.38], [-5.13, 7.89, 6.86], [-7.7, 11.83, 7.32], [-10.09, 10.28, 7.02], [-7.87, 5.49, 7.02], [-8.98, 7.88, 9.19], [-6.41, 3.94, 9.08], [-6.4, 10.15, 9.23], [-9.0, 13.51, 9.23], [-5.13, 7.89, 11.46], [-7.7, 11.83, 11.46], [-10.26, 10.21, 11.46], [-7.7, 5.56, 11.46], [-8.98, 7.89, 13.68], [-3.85, 11.83, 13.68], [-6.41, 10.21, 13.68], [-8.98, 13.44, 13.68], [-5.13, 7.89, 15.9], [-7.7, 11.83, 15.9], [-10.26, 10.21, 15.9], [-7.7, 5.56, 15.9], [-8.98, 7.89, 18.12], [-3.85, 11.83, 18.12], [-6.41, 10.21, 18.12], [-8.98, 13.44, 18.12], [-5.18, 7.91, 20.32], [-7.69, 11.85, 20.35], [-10.23, 10.21, 20.4], [-7.7, 5.58, 20.41], [-8.98, 7.94, 22.81], [-3.78, 11.76, 22.59], [-6.46, 10.26, 22.59], [-8.95, 13.48, 22.6], [2.12, 7.67, 24.59], [-7.64, 11.93, 24.86], [-10.22, 10.58, 25.5], [-7.44, 5.09, 25.47], [-11.12, 10.54, 44.36], [-9.79, 11.89, 43.51], [-8.7, 10.38, 42.69], [-11.56, 10.05, 41.65], [-10.45, 8.52, 40.79], [-9.31, 10.02, 39.89], [0.75, 2.36, 39.04], [-11.02, 11.78, 38.1], [-9.73, 10.47, 37.09], [0.53, 2.58, 36.55], [-11.02, 9.15, 35.55], [-9.73, 10.46, 34.54], [0.53, 2.58, 34.0], [-11.02, 11.78, 33.0], [-9.52, 10.68, 31.97], [0.86, 2.87, 31.29], [-10.51, 9.84, 30.22], [-9.21, 11.05, 29.21], [-11.73, 10.98, 28.64], [-10.27, 12.27, 27.56], [-6.76, 10.41, 26.41], [-0.86, 5.29, 44.36], [0.47, 6.63, 43.51], [1.56, 5.12, 42.69], [-1.3, 4.79, 41.65], [-0.19, 3.26, 40.79], [0.95, 4.77, 39.89], [-1.82, 4.99, 39.04], [-0.76, 6.52, 38.1], [0.53, 5.21, 37.09], [-2.03, 5.21, 36.55], [-0.76, 3.89, 35.55], [0.53, 5.21, 34.54], [-2.04, 5.21, 34.0], [-0.76, 6.52, 33.0], [0.59, 5.25, 32.1], [-1.84, 5.36, 31.37], [-0.35, 4.34, 30.4], [0.81, 5.78, 29.68], [-1.45, 5.27, 28.69], [-0.15, 6.69, 27.99], [1.27, 5.71, 27.02], [1.71, 7.92, 44.36], [-12.35, 9.26, 43.51], [-11.26, 7.75, 42.69], [1.26, 7.42, 41.65], [-10.45, 13.78, 40.79], [-11.88, 7.39, 39.89], [0.75, 7.62, 39.04], [-0.76, 1.27, 38.1], [-12.29, 7.84, 37.09], [0.53, 7.84, 36.55], [1.81, 6.52, 35.55], [-12.29, 7.83, 34.54], [0.53, 7.84, 34.0], [-0.76, 1.27, 33.0], [-12.14, 7.97, 32.04], [0.77, 8.05, 31.42], [2.28, 7.04, 30.37], [-11.75, 8.36, 29.44], [1.05, 8.2, 28.78], [-0.26, 1.74, 27.92], [-12.08, 8.25, 26.9], [-3.42, 7.92, 44.36], [-2.09, 9.26, 43.51], [-1.0, 7.75, 42.69], [-3.87, 7.42, 41.65], [-2.75, 5.89, 40.79], [-1.62, 7.39, 39.89], [-4.38, 7.62, 39.04], [-3.32, 9.15, 38.1], [-2.03, 7.84, 37.09], [-4.6, 7.84, 36.55], [-3.32, 6.52, 35.55], [-2.03, 7.83, 34.54], [-4.6, 7.84, 34.0], [-3.32, 9.15, 33.0], [-1.98, 7.89, 32.06], [-4.4, 8.02, 31.35], [-3.09, 6.72, 30.46], [-1.57, 7.87, 29.59], [-3.94, 7.41, 28.62], [-2.64, 8.86, 27.94], [-1.4, 7.8, 26.91], [-3.42, 2.66, 44.36], [-2.09, 4.0, 43.51], [-1.0, 2.49, 42.69], [-1.3, 10.05, 41.65], [-0.19, 8.52, 40.79], [-1.62, 2.14, 39.89], [-1.82, 10.25, 39.04], [-3.32, 3.89, 38.1], [-2.03, 2.58, 37.09], [-2.03, 10.47, 36.55], [-0.76, 9.15, 35.55], [-2.03, 2.58, 34.54], [-2.04, 10.46, 34.0], [-3.32, 3.89, 33.0], [-1.92, 2.66, 32.04], [-4.37, 2.73, 31.36], [-0.38, 9.43, 30.41], [-1.52, 2.8, 29.5], [-1.4, 10.3, 28.69], [-2.77, 3.9, 28.03], [-1.57, 2.82, 26.8], [-5.99, 10.54, 44.36], [-4.66, 11.89, 43.51], [-3.57, 10.38, 42.69], [-6.43, 10.05, 41.65], [-5.32, 8.52, 40.79], [-4.18, 10.02, 39.89], [-6.95, 10.25, 39.04], [-5.89, 11.78, 38.1], [-4.6, 10.47, 37.09], [-7.16, 10.47, 36.55], [-5.89, 9.15, 35.55], [-4.6, 10.46, 34.54], [-7.17, 10.46, 34.0], [-5.89, 11.78, 33.0], [-4.45, 10.64, 32.0], [-6.91, 10.89, 31.34], [-5.66, 9.45, 30.49], [-4.04, 10.27, 29.48], [-6.48, 10.37, 28.83], [-5.11, 11.19, 27.5], [-4.0, 9.8, 26.84], [-5.99, 5.29, 44.36], [-4.66, 6.63, 43.51], [-3.57, 5.12, 42.69], [-6.43, 4.79, 41.65], [-5.32, 3.26, 40.79], [-4.18, 4.77, 39.89], [-6.95, 4.99, 39.04], [-5.89, 6.52, 38.1], [-4.6, 5.21, 37.09], [-7.16, 5.21, 36.55], [-5.89, 3.89, 35.55], [-4.6, 5.21, 34.54], [-7.17, 5.21, 34.0], [-5.89, 6.52, 33.0], [-4.48, 5.34, 32.01], [-6.93, 5.47, 31.28], [-5.69, 4.03, 30.41], [-4.14, 5.04, 29.45], [-6.58, 4.82, 28.6], [-5.23, 6.05, 27.72], [-3.85, 4.99, 26.72], [-8.55, 13.17, 44.36], [-9.79, 6.63, 43.51], [-6.13, 13.01, 42.69], [-9.0, 12.67, 41.65], [-7.88, 11.15, 40.79], [-6.75, 12.65, 39.89], [-9.51, 12.88, 39.04], [-8.45, 14.41, 38.1], [-7.16, 13.1, 37.09], [-9.73, 13.1, 36.55], [-8.45, 11.78, 35.55], [-7.16, 13.09, 34.54], [-9.73, 13.09, 34.0], [-8.45, 14.41, 33.0], [-6.93, 13.41, 31.98], [-9.49, 13.38, 31.44], [-8.12, 12.34, 30.36], [-6.9, 13.56, 29.32], [-9.49, 13.68, 28.98], [-10.86, 7.01, 27.85], [-8.58, 13.26, 26.67], [-8.55, 7.92, 44.36], [-7.22, 9.26, 43.51], [-6.13, 7.75, 42.69], [-9.0, 7.42, 41.65], [-7.88, 5.89, 40.79], [-6.75, 7.39, 39.89], [-9.51, 7.62, 39.04], [-8.45, 9.15, 38.1], [-7.16, 7.84, 37.09], [-9.73, 7.84, 36.55], [-8.45, 6.52, 35.55], [-7.16, 7.83, 34.54], [-9.73, 7.84, 34.0], [-8.45, 9.15, 33.0], [-6.99, 8.05, 32.03], [-9.4, 8.28, 31.16], [-8.2, 6.84, 30.39], [-6.76, 7.92, 29.46], [-9.17, 8.13, 28.2], [-7.39, 8.92, 27.66], [-6.2, 7.58, 26.9]], "largest_force_eV_per_A": 0.035}, "notes_on_the_results": {"warnings": ["The joined cell has rearranged, moving an atom of O in HfO₂ by 3.0 Å, and another search could end elsewhere.", "The crystals have begun to react or mix, and the values include that. These atoms have lost at least half of their shortest bonds to their own crystal, and are bonded to the other: 2 Se of RbLaSe₂ (from Rb to Hf).", "Alone, the slab of HfO₂ has rearranged, moving an atom of Hf by 1.4 Å. Its bare levels are that slab's, and the work is measured against it.", "In the joined cell, through much of the slab of HfO₂, some distances between neighbours have changed by about 0.5 Å beyond any strain, so it may no longer have the structure that is named."]}, "run_times": ["structure search with the learned potential PET-MAD and D3 (261 atoms): 1,286 s on 16 vCPUs (Intel Xeon).", "r²SCAN+rVV10 potentials and edges of a bulk crystal in our DFT code, 2 runs (4 to 6 atoms): 4 to 5 s each on 16 vCPUs (AMD EPYC).", "HSE06 band edges of a bulk crystal in our DFT code, 2 runs (4 to 6 atoms): 7 to 10 s each on 16 vCPUs (AMD EPYC).", "r²SCAN+rVV10 relaxation of a slab in our DFT code, 3 runs (72 to 261 atoms): 91 to 1,456 s each on 16 vCPUs (AMD EPYC).", "r²SCAN+rVV10 single point of a slab in our DFT code (261 atoms): 302 s on 60 vCPUs (AMD EPYC).", "r²SCAN+rVV10 single point of a slab in our DFT code, 2 runs (72 to 189 atoms): 66 to 237 s each on 16 vCPUs (AMD EPYC)."]}